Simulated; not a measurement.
{"material": "Pbcn CaNb₂O₆(010) on R-3m Sr₃P₂O₈(01-12)", "family": "junctions of semiconductors and insulators", "design": {"substrate": "Sr3P2O8", "film": "CaNb2O6", "fit": 1}, "method": "One abrupt interface between two stoichiometric slabs in vacuum, at 0 K, with the film strained to the substrate. Indices are on the axes of each space group's standard setting. Each crystal was relaxed beforehand in r²SCAN+rVV10 in VASP. The learned potential PET-MAD ranked its faces and endings, and with D3 chose the arrangement, and but for magnetic metals and some other magnets set the film's thinning and inner displacements and each slab's far face, which DFT holds as they are. r²SCAN+rVV10 in our DFT code (PAW, 480 eV, dipole correction) relaxed up to 6 Å on each side of the interface, and the same atoms of each slab alone, for up to three pairs of endings. The values are those of the pair with the highest work of separation less the cost of its two cuts, which is the potential's less what the bare slabs gain in DFT. Band edges are those of the unstrained bulk crystals in HSE06, plus any spin–orbit shift from r²SCAN in VASP, lined up by the atoms' potentials in each slab's middle, and followed to the interface along any field there.", "check_against_measurements": {"summary": "The valence offsets were compared with published measurements on 103 pairs, whatever face was measured, and the conduction offsets on 40, many of them derived from measured gaps. They were 0.91 and 0.93 eV off (root mean square). Half of the valence offsets were within 0.38 eV, but 19 missed by over 1 eV, and the worst by 3.9 eV. Sorted afterwards, those with a face that is said to be made neutral by a partly filled plane, or with a warning of a field, did no better than predicting no change, and those with a gap of over 6 eV were about 1.2 eV off. The work and the dipole are unchecked. About a fifth of the library was added after this comparison: most of its magnets, ordered alloys and semimetals, every crystal of over 24 atoms, and those with Pr, Nd or a noble gas.", "properties": {"valence offset": {"bar": "missed, with a mean error in a change of 0.92 eV, against a bar of 0.35 and 1.76 for predicting no change", "least_change_taken_as_resolved": "0.95 eV"}, "conduction offset": {"bar": "missed, with a mean error in a change of 0.70 eV, against a bar of 0.35 and 1.42 for predicting no change", "least_change_taken_as_resolved": "0.95 eV"}}}, "known_limit": "Our DFT code often warns that a k-mesh, which is shifted off Γ, lacks the crystal's symmetry. For 107 bulk crystals with that warning, the HSE06 gaps were within 0.1 eV of VASP's. Its effect on the slabs is untested.", "warnings": ["Only those faces of CaNb₂O₆ that have small cells were tried, so it may have one of lower energy.", "Nothing tests how far the two crystals would react in time, or whether this interface could be grown. Other faces, endings or oxygen contents can give very different values."], "substrate": {"formula": "Sr3P2O8", "space_group": "R-3m", "lattice_lengths_A": [5.363, 5.363, 19.742], "face": "(01-12)", "cells_in_the_ending": 1, "outer_planes_before_relaxing": "SrO, O at 0.4 Å, P at 1.1 Å, SrO₄ at 1.9 Å", "on_the_relaxed_bare_face": "each element's outermost atom lies at a depth of 0.0 Å for O, 0.5 Å for Sr and 1.1 Å for P", "hse06_gap_eV": 7.53, "r2scan_rvv10_gap_without_spin_orbit_coupling_eV": 6.48, "spin_orbit_coupling_included": true, "bare_ionisation_energy_eV": 7.06, "bare_electron_affinity_eV": -0.48}, "film": {"formula": "CaNb2O6", "space_group": "Pbcn", "lattice_lengths_A": [14.981, 5.737, 5.206], "face": "(010)", "cells_in_the_ending": 1, "outer_planes_before_relaxing": "O₄, Nb₂O₂ at 0.5 Å, Ca₂ at 1.0 Å, Nb₂O₂ at 1.5 Å", "on_the_relaxed_bare_face": "each element's outermost atom lies at a depth of 0.0 Å for O, 1.0 Å for Nb and 1.0 Å for Ca", "note": "The lattice lengths are the unstrained crystal's, and the bare levels the strained film's.", "hse06_gap_eV": 5.28, "r2scan_rvv10_gap_without_spin_orbit_coupling_eV": 4.18, "spin_orbit_coupling_included": true, "bare_ionisation_energy_eV": 8.6, "bare_electron_affinity_eV": 3.31}, "fit": "1 cell of CaNb₂O₆(010) on 2 of Sr₃P₂O₈(01-12), with [001] along [2-1-10], in 78.0 Å² and 256 atoms; the film is strained by +3.0% and −2.9% in the plane and +0.5% along its normal", "values": {"valence_offset_eV": -0.04, "conduction_offset_eV": -2.29, "work_of_separation_J_per_m2": 1.29, "shortest_distance_across_A": 2.21, "interface_dipole_eV": 1.5, "alignment": "between types I and II, as the two valence edges are nearly level"}, "standard_errors": {}, "definitions": {"valence_offset_eV": "The film's valence edge less the substrate's.", "conduction_offset_eV": "The film's conduction edge less the substrate's.", "work_of_separation_J_per_m2": "The energy to part the interface into two relaxed slabs, with the film still strained.", "shortest_distance_across_A": "The shortest distance between an atom of the substrate and one of the film.", "interface_dipole_eV": "How far joining raises the film's levels against the substrate's, from where a common vacuum level puts them."}, "search": ["the learned potential PET-MAD, with D3's dispersion, relaxed 32 placings, and has a work of separation of 1.33 J/m² for this one", "Sr₃P₂O₈ ends, before relaxing and in one cell of its face, in SrO, O at 0.4 Å, P at 1.1 Å, SrO₄ at 1.9 Å", "CaNb₂O₆ ends, before relaxing and in one cell of its face, in O₄, Nb₂O₂ at 0.5 Å, Ca₂ at 1.0 Å, Nb₂O₂ at 1.5 Å"], "other_endings": [], "bonding": "shortest distance across 2.21 Å (Nb–O, the film's atom first); contacts within 1.17 times their covalent radii and 0.7 Å of both atoms' shortest: Nb–O 3.8 per nm² at 2.21–2.40 Å, Ca–O 1.3 per nm² at 2.38 Å, O–Sr 5.1 per nm² at 2.41–2.51 Å, Nb–P 1.3 per nm² at 2.91 Å", "structure": {"cell_A": [[5.363, 0.0, 0.0], [0.0, 14.546, 0.0], [0.0, 0.0, 56.0]], "symbols": "O Sr O P O O Sr O O P O Sr O O Sr O P O O Sr O O P O Sr O O Sr O P O O Sr O O P O Sr O O Sr O P O O Sr O O P O Sr O O Sr O P O O Sr O O P O Sr O O Sr O P O O Sr O O P O Sr O O Sr O P O O Sr O O P O Sr O O Sr O P O O Sr O O P O Sr O O Sr O P O O Sr O O P O Sr O O Sr O P O O Sr O O P O Sr O O O O O O O Nb Nb Ca Ca Nb Nb O O O O O O O O O O O O Nb Nb Ca Ca Nb Nb O O O O O O O O O O O O Nb Nb Ca Ca Nb Nb O O O O O O O O O O O O Nb Nb Ca Ca Nb Nb O O O O O O O O O O O O Nb Nb Ca Ca Nb Nb O O O O O O O O O O O O Nb Nb Ca Ca Nb Nb O O O O O O O O O O O O Nb Nb Ca Ca Nb Nb O O O O O O", "substrate_atoms": 130, "positions_from_the_learned_potential_A": [[2.68, 3.68, 7.29], [5.36, 3.05, 7.77], [2.69, 6.2, 7.9], [2.68, 4.77, 8.38], [3.99, 1.55, 9.22], [1.38, 1.55, 9.22], [0.0, 6.7, 9.4], [1.41, 4.54, 9.29], [3.96, 4.54, 9.3], [2.68, 1.38, 10.03], [2.68, 7.27, 10.71], [0.0, 2.97, 11.07], [2.68, 2.47, 11.15], [5.36, 5.54, 11.61], [2.68, 5.03, 11.68], [0.0, 0.75, 12.04], [0.0, 6.64, 12.7], [1.26, 3.48, 13.39], [4.11, 3.48, 13.39], [2.68, 1.34, 13.49], [4.11, 6.48, 13.58], [1.26, 6.48, 13.58], [5.36, 3.31, 14.27], [5.36, 1.93, 14.92], [2.68, 4.93, 15.22], [0.0, 4.4, 15.36], [2.68, 0.25, 15.81], [0.0, 7.0, 15.96], [2.68, 2.73, 16.25], [2.68, 1.35, 16.91], [3.94, 5.45, 17.59], [1.42, 5.45, 17.59], [0.0, 3.32, 17.69], [1.42, 1.18, 17.79], [3.94, 1.18, 17.79], [2.68, 5.29, 18.47], [2.68, 3.9, 19.12], [0.0, 6.91, 19.42], [2.68, 6.38, 19.56], [0.0, 2.23, 20.02], [2.68, 1.7, 20.16], [0.0, 4.71, 20.46], [0.0, 3.33, 21.11], [1.26, 0.16, 21.8], [4.11, 0.16, 21.8], [2.68, 5.3, 21.89], [4.11, 3.16, 21.99], [1.26, 3.16, 21.99], [5.36, 7.27, 22.68], [5.36, 5.87, 23.31], [2.68, 1.59, 23.65], [0.01, 1.07, 23.78], [2.72, 4.19, 24.2], [5.36, 3.71, 24.29], [2.61, 6.67, 24.71], [2.7, 5.26, 25.33], [4.03, 2.23, 25.89], [1.6, 1.75, 26.14], [5.27, 14.43, 26.05], [1.4, 5.0, 26.12], [3.99, 5.14, 26.16], [2.91, 1.92, 26.92], [3.45, 0.76, 27.78], [0.16, 3.52, 27.64], [2.7, 3.06, 27.95], [2.68, 10.96, 7.29], [5.36, 10.32, 7.77], [2.69, 13.47, 7.9], [2.68, 12.04, 8.38], [3.99, 8.83, 9.22], [1.38, 8.83, 9.22], [0.0, 13.98, 9.4], [1.41, 11.82, 9.29], [3.96, 11.81, 9.3], [2.68, 8.65, 10.03], [2.68, 14.54, 10.71], [0.0, 10.24, 11.07], [2.68, 9.74, 11.15], [5.36, 12.82, 11.61], [2.68, 12.31, 11.68], [0.0, 8.02, 12.04], [0.0, 13.92, 12.7], [1.26, 10.75, 13.39], [4.11, 10.75, 13.39], [2.68, 8.61, 13.49], [4.11, 13.75, 13.58], [1.26, 13.75, 13.58], [5.36, 10.58, 14.27], [5.36, 9.2, 14.92], [2.68, 12.21, 15.22], [0.0, 11.68, 15.36], [2.68, 7.53, 15.81], [0.0, 14.27, 15.96], [2.68, 10.0, 16.25], [2.68, 8.62, 16.91], [3.94, 12.73, 17.59], [1.42, 12.73, 17.59], [0.0, 10.59, 17.69], [1.42, 8.45, 17.79], [3.94, 8.45, 17.79], [2.68, 12.56, 18.47], [2.68, 11.18, 19.12], [0.0, 14.18, 19.42], [2.68, 13.65, 19.56], [0.0, 9.5, 20.02], [2.68, 8.97, 20.16], [0.0, 11.98, 20.46], [0.0, 10.6, 21.11], [1.26, 7.43, 21.8], [4.11, 7.43, 21.8], [2.68, 12.57, 21.89], [4.11, 10.43, 21.99], [1.26, 10.43, 21.99], [0.0, 14.53, 22.67], [0.0, 13.15, 23.32], [2.69, 8.85, 23.7], [5.36, 8.34, 23.8], [2.6, 11.43, 24.2], [0.02, 10.95, 24.3], [2.73, 13.92, 24.68], [2.66, 12.52, 25.32], [3.82, 9.11, 26.23], [1.34, 9.42, 26.07], [0.11, 7.17, 26.16], [1.39, 12.4, 26.18], [3.98, 12.28, 26.07], [2.51, 9.13, 27.05], [2.18, 7.8, 27.74], [5.15, 10.84, 27.63], [2.65, 10.3, 28.06], [0.97, 8.15, 48.71], [4.39, 5.15, 48.71], [1.76, 12.5, 48.44], [3.6, 0.8, 48.43], [3.62, 10.17, 48.25], [1.75, 3.14, 48.25], [5.18, 9.06, 47.72], [0.18, 4.24, 47.72], [5.36, 13.92, 47.67], [2.68, 6.65, 47.44], [2.52, 11.43, 47.25], [2.84, 1.87, 47.25], [0.87, 10.33, 46.79], [4.49, 2.97, 46.78], [4.43, 7.82, 46.65], [0.92, 5.48, 46.65], [4.02, 12.47, 46.6], [1.33, 0.84, 46.6], [4.05, 0.77, 45.75], [1.3, 12.53, 45.76], [3.53, 5.35, 45.59], [1.83, 7.95, 45.59], [1.94, 2.92, 45.31], [3.41, 10.39, 45.31], [0.18, 1.72, 45.07], [5.17, 11.58, 45.07], [5.36, 6.65, 44.84], [2.68, 13.92, 44.51], [2.94, 4.25, 44.32], [2.41, 9.06, 44.32], [4.68, 3.1, 44.04], [0.67, 10.2, 44.04], [0.81, 0.62, 43.82], [4.55, 12.69, 43.82], [1.44, 5.24, 43.64], [3.92, 8.07, 43.64], [1.25, 8.07, 42.86], [4.1, 5.23, 42.86], [1.85, 12.65, 42.7], [3.5, 0.65, 42.7], [3.33, 10.17, 42.42], [2.02, 3.12, 42.42], [5.08, 9.04, 42.2], [0.27, 4.27, 42.2], [5.36, 13.93, 41.98], [2.68, 6.65, 41.65], [2.4, 11.54, 41.42], [2.96, 1.76, 41.42], [0.65, 10.4, 41.21], [4.7, 2.9, 41.21], [4.53, 7.93, 40.92], [0.82, 5.38, 40.93], [3.94, 12.51, 40.77], [1.42, 0.79, 40.76], [4.1, 0.79, 39.98], [1.25, 12.51, 39.98], [3.51, 5.38, 39.82], [1.85, 7.92, 39.82], [2.02, 2.9, 39.54], [3.33, 10.4, 39.53], [0.27, 1.77, 39.32], [5.08, 11.54, 39.32], [5.36, 6.65, 39.09], [2.68, 13.93, 38.77], [2.95, 4.27, 38.54], [2.4, 9.04, 38.54], [4.7, 3.12, 38.32], [0.65, 10.18, 38.32], [0.82, 0.65, 38.04], [4.53, 12.65, 38.05], [1.42, 5.23, 37.88], [3.93, 8.07, 37.88], [1.25, 8.07, 37.1], [4.1, 5.23, 37.1], [1.85, 12.65, 36.93], [3.5, 0.65, 36.93], [3.33, 10.17, 36.65], [2.02, 3.12, 36.65], [5.08, 9.04, 36.44], [0.27, 4.27, 36.44], [5.36, 13.93, 36.21], [2.68, 6.65, 35.88], [2.4, 11.54, 35.66], [2.96, 1.76, 35.66], [0.65, 10.4, 35.44], [4.7, 2.9, 35.44], [4.53, 7.93, 35.16], [0.82, 5.38, 35.16], [3.94, 12.51, 35.0], [1.42, 0.79, 35.0], [4.09, 0.8, 34.19], [1.27, 12.51, 34.19], [3.47, 5.39, 34.04], [1.88, 7.88, 34.02], [2.02, 2.91, 33.78], [3.36, 10.38, 33.81], [0.26, 1.79, 33.57], [5.1, 11.52, 33.56], [5.34, 6.63, 33.39], [2.66, 13.95, 32.89], [2.88, 4.31, 32.76], [2.48, 9.01, 32.79], [4.69, 3.19, 32.6], [0.71, 10.14, 32.61], [0.78, 0.66, 32.29], [4.53, 12.63, 32.29], [1.32, 5.24, 32.18], [4.06, 8.1, 32.14], [1.43, 8.08, 31.22], [3.95, 5.29, 31.27], [1.84, 12.74, 30.96], [3.42, 0.58, 30.94], [3.45, 10.22, 31.04], [1.94, 3.12, 30.93], [5.21, 9.06, 30.72], [0.15, 4.24, 30.77], [5.3, 13.96, 30.46], [2.64, 6.71, 29.8], [2.6, 11.46, 29.94], [2.68, 1.77, 29.8], [0.73, 10.49, 29.83], [4.59, 2.94, 29.82], [4.6, 8.12, 29.32], [0.78, 5.23, 29.37], [3.98, 12.39, 29.19], [1.16, 0.98, 29.22]], "relaxed_positions_A": [[2.68, 3.68, 7.29], [5.36, 3.05, 7.77], [2.69, 6.2, 7.9], [2.68, 4.77, 8.38], [3.99, 1.55, 9.22], [1.38, 1.55, 9.22], [0.0, 6.7, 9.4], [1.41, 4.54, 9.29], [3.96, 4.54, 9.3], [2.68, 1.38, 10.03], [2.68, 7.27, 10.71], [0.0, 2.97, 11.07], [2.68, 2.47, 11.15], [5.36, 5.54, 11.61], [2.68, 5.03, 11.68], [0.0, 0.75, 12.04], [0.0, 6.64, 12.7], [1.26, 3.48, 13.39], [4.11, 3.48, 13.39], [2.68, 1.34, 13.49], [4.11, 6.48, 13.58], [1.26, 6.48, 13.58], [5.36, 3.31, 14.27], [5.36, 1.93, 14.92], [2.68, 4.93, 15.22], [0.0, 4.4, 15.36], [2.68, 0.25, 15.81], [0.0, 7.0, 15.96], [2.68, 2.73, 16.25], [2.68, 1.35, 16.91], [3.94, 5.45, 17.59], [1.42, 5.45, 17.59], [0.0, 3.32, 17.69], [1.42, 1.18, 17.79], [3.94, 1.18, 17.79], [2.68, 5.29, 18.47], [2.68, 3.9, 19.12], [0.0, 6.91, 19.42], [2.68, 6.38, 19.56], [0.0, 2.23, 20.02], [2.68, 1.7, 20.16], [0.0, 4.71, 20.46], [0.0, 3.33, 21.11], [1.26, 0.16, 21.8], [4.11, 0.16, 21.8], [2.68, 5.3, 21.89], [4.11, 3.16, 21.99], [1.26, 3.16, 21.99], [5.36, 7.27, 22.68], [5.35, 5.88, 23.31], [2.68, 1.59, 23.66], [0.01, 1.08, 23.78], [2.73, 4.19, 24.19], [5.35, 3.71, 24.29], [2.61, 6.66, 24.71], [2.7, 5.26, 25.33], [4.03, 2.22, 25.89], [1.6, 1.75, 26.14], [5.28, 14.44, 26.03], [1.4, 5.0, 26.12], [3.99, 5.13, 26.16], [2.92, 1.92, 26.92], [3.46, 0.75, 27.77], [0.17, 3.5, 27.65], [2.71, 3.05, 27.96], [2.68, 10.96, 7.29], [5.36, 10.32, 7.77], [2.69, 13.47, 7.9], [2.68, 12.04, 8.38], [3.99, 8.83, 9.22], [1.38, 8.83, 9.22], [0.0, 13.98, 9.4], [1.41, 11.82, 9.29], [3.96, 11.81, 9.3], [2.68, 8.65, 10.03], [2.68, 14.54, 10.71], [0.0, 10.24, 11.07], [2.68, 9.74, 11.15], [5.36, 12.82, 11.61], [2.68, 12.31, 11.68], [0.0, 8.02, 12.04], [0.0, 13.92, 12.7], [1.26, 10.75, 13.39], [4.11, 10.75, 13.39], [2.68, 8.61, 13.49], [4.11, 13.75, 13.58], [1.26, 13.75, 13.58], [5.36, 10.58, 14.27], [5.36, 9.2, 14.92], [2.68, 12.21, 15.22], [0.0, 11.68, 15.36], [2.68, 7.53, 15.81], [0.0, 14.27, 15.96], [2.68, 10.0, 16.25], [2.68, 8.62, 16.91], [3.94, 12.73, 17.59], [1.42, 12.73, 17.59], [0.0, 10.59, 17.69], [1.42, 8.45, 17.79], [3.94, 8.45, 17.79], [2.68, 12.56, 18.47], [2.68, 11.18, 19.12], [0.0, 14.18, 19.42], [2.68, 13.65, 19.56], [0.0, 9.5, 20.02], [2.68, 8.97, 20.16], [0.0, 11.98, 20.46], [0.0, 10.6, 21.11], [1.26, 7.43, 21.8], [4.11, 7.43, 21.8], [2.68, 12.57, 21.89], [4.11, 10.43, 21.99], [1.26, 10.43, 21.99], [0.0, 14.54, 22.67], [0.0, 13.15, 23.32], [2.69, 8.85, 23.7], [5.36, 8.35, 23.8], [2.6, 11.43, 24.21], [0.02, 10.95, 24.31], [2.73, 13.92, 24.68], [2.66, 12.52, 25.32], [3.83, 9.1, 26.24], [1.35, 9.43, 26.06], [0.11, 7.16, 26.13], [1.39, 12.4, 26.18], [3.98, 12.28, 26.07], [2.51, 9.13, 27.05], [2.18, 7.8, 27.73], [5.16, 10.84, 27.64], [2.64, 10.3, 28.07], [0.97, 8.15, 48.73], [4.38, 5.15, 48.73], [1.76, 12.5, 48.45], [3.6, 0.8, 48.45], [3.62, 10.16, 48.26], [1.74, 3.13, 48.27], [5.18, 9.06, 47.73], [0.18, 4.23, 47.73], [5.36, 13.91, 47.68], [2.67, 6.65, 47.45], [2.52, 11.43, 47.27], [2.83, 1.86, 47.26], [0.86, 10.33, 46.8], [4.49, 2.97, 46.8], [4.43, 7.82, 46.66], [0.92, 5.48, 46.67], [4.02, 12.46, 46.61], [1.33, 0.83, 46.62], [4.04, 0.77, 45.77], [1.3, 12.53, 45.77], [3.53, 5.35, 45.61], [1.82, 7.95, 45.61], [1.94, 2.91, 45.33], [3.4, 10.39, 45.32], [0.18, 1.72, 45.08], [5.17, 11.57, 45.08], [5.35, 6.65, 44.85], [2.67, 13.92, 44.53], [2.93, 4.24, 44.33], [2.41, 9.05, 44.33], [4.68, 3.1, 44.06], [0.67, 10.2, 44.06], [0.81, 0.61, 43.84], [4.54, 12.68, 43.84], [1.43, 5.23, 43.66], [3.91, 8.06, 43.65], [1.25, 8.06, 42.88], [4.1, 5.23, 42.88], [1.85, 12.65, 42.72], [3.5, 0.65, 42.72], [3.33, 10.17, 42.43], [2.02, 3.12, 42.44], [5.08, 9.03, 42.22], [0.27, 4.26, 42.22], [5.36, 13.92, 41.99], [2.68, 6.65, 41.67], [2.4, 11.54, 41.44], [2.95, 1.76, 41.44], [0.65, 10.4, 41.23], [4.7, 2.9, 41.22], [4.53, 7.92, 40.94], [0.82, 5.38, 40.94], [3.93, 12.5, 40.78], [1.42, 0.79, 40.78], [4.1, 0.79, 40.0], [1.25, 12.51, 40.0], [3.5, 5.38, 39.83], [1.85, 7.92, 39.83], [2.02, 2.9, 39.55], [3.33, 10.4, 39.55], [0.27, 1.76, 39.34], [5.08, 11.54, 39.34], [5.35, 6.65, 39.11], [2.67, 13.92, 38.78], [2.95, 4.26, 38.56], [2.39, 9.03, 38.55], [4.7, 3.12, 38.34], [0.65, 10.17, 38.34], [0.82, 0.65, 38.06], [4.53, 12.65, 38.06], [1.41, 5.23, 37.9], [3.93, 8.07, 37.9], [1.25, 8.06, 37.11], [4.1, 5.23, 37.11], [1.85, 12.65, 36.95], [3.5, 0.65, 36.95], [3.33, 10.17, 36.67], [2.02, 3.12, 36.67], [5.08, 9.03, 36.45], [0.27, 4.26, 36.45], [5.36, 13.92, 36.23], [2.68, 6.65, 35.9], [2.4, 11.54, 35.67], [2.95, 1.76, 35.67], [0.65, 10.4, 35.46], [4.7, 2.9, 35.46], [4.53, 7.92, 35.17], [0.82, 5.38, 35.18], [3.93, 12.5, 35.02], [1.42, 0.79, 35.01], [4.08, 0.8, 34.2], [1.27, 12.5, 34.2], [3.47, 5.39, 34.05], [1.88, 7.88, 34.04], [2.0, 2.91, 33.79], [3.37, 10.37, 33.83], [0.26, 1.79, 33.58], [5.09, 11.52, 33.58], [5.34, 6.64, 33.41], [2.66, 13.94, 32.9], [2.88, 4.3, 32.77], [2.48, 9.01, 32.8], [4.67, 3.18, 32.61], [0.72, 10.14, 32.62], [0.78, 0.67, 32.3], [4.53, 12.63, 32.3], [1.3, 5.23, 32.2], [4.06, 8.1, 32.16], [1.43, 8.08, 31.23], [3.93, 5.28, 31.27], [1.84, 12.73, 30.96], [3.42, 0.57, 30.95], [3.47, 10.23, 31.05], [1.92, 3.1, 30.94], [5.21, 9.06, 30.74], [0.14, 4.23, 30.78], [5.31, 13.96, 30.47], [2.63, 6.72, 29.8], [2.61, 11.46, 29.95], [2.68, 1.76, 29.81], [0.73, 10.49, 29.84], [4.59, 2.92, 29.83], [4.59, 8.13, 29.34], [0.78, 5.22, 29.38], [3.99, 12.39, 29.19], [1.16, 0.98, 29.2]], "largest_force_eV_per_A": 0.065}, "run_times": ["structure search with the learned potential PET-MAD and D3 (256 atoms): 866 s on 16 vCPUs (AMD EPYC).", "r²SCAN+rVV10 potentials and edges of a bulk crystal in our DFT code, 2 runs (13 to 36 atoms): 6 to 12 s each on 16 vCPUs (AMD EPYC).", "HSE06 band edges of a bulk crystal in our DFT code (13 atoms): 11 s on 16 vCPUs (AMD EPYC).", "HSE06 band edges of a bulk crystal in our DFT code (36 atoms): 21 s on 60 vCPUs (AMD EPYC).", "r²SCAN+rVV10 relaxation of a slab in our DFT code, 3 runs (126 to 256 atoms): 128 to 826 s each on 16 vCPUs (AMD EPYC).", "r²SCAN+rVV10 single point of a slab in our DFT code, 3 runs (126 to 256 atoms): 88 to 504 s each on 16 vCPUs (AMD EPYC, Intel Xeon)."]}